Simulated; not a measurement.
{"material": "Fm-3m HoAs(100) on Imma Zn₂SnO₄(010) [spinel (110)]", "family": "metals on semiconductors and insulators", "design": {"substrate": "Zn2SnO4", "film": "HoAs", "fit": 1}, "method": "One abrupt interface between two stoichiometric slabs in vacuum, at 0 K, with the film strained to the substrate. Indices are on the axes of each space group's standard setting. Each crystal was relaxed beforehand in r²SCAN+rVV10 in VASP. The learned potential PET-MAD ranked its faces and endings, and with D3 chose the arrangement, and but for magnetic metals and some other magnets set the film's thinning and inner displacements and each slab's far face, which DFT holds as they are. r²SCAN+rVV10 in our DFT code (PAW, 480 eV, dipole correction) relaxed up to 6 Å on each side of the interface, and the same atoms of each slab alone, for up to three pairs of endings. The values are those of the pair with the highest work of separation less the cost of its two cuts, which is the potential's less what the bare slabs gain in DFT. Band edges are those of the unstrained bulk crystals in HSE06, plus any spin–orbit shift from r²SCAN in VASP, lined up by the atoms' potentials in each slab's middle, and followed to the interface along any field there.", "check_against_measurements": {"summary": "The barriers were compared with published measurements on 249 pairs, whatever face was measured and with a pair's two barriers related by its measured gap, and were 0.45 eV off for electrons and 0.53 for holes (root mean square), with the largest misses on wide gaps. Their differences between two substrates under one metal beat predicting none, though for electrons only narrowly without the gaps of over 5 eV, but those between two metals on one substrate didn't: they were 0.44 eV off against 0.38, though 70% of those measured at 0.2 eV or more had the right sign. The works were compared with those of 62 pairs, mostly from liquid drops on ceramics or glass and then raised by 28% (the median by which the solid metals' calculated surface energies exceed their liquids' measured surface tensions), and were 0.76 J/m² too high on average, most of all on nitrides, SiC and diamond, and their differences were worse than predicting none (1.04 against 0.54 J/m²). The dipole is unchecked. Where two metals' barriers were calculated to differ by 0.65 eV or more, the measured difference was typically a third of that, so a ranking of metals is the calculation's, and may not hold in real contacts. The 25 electron barriers that were calculated at 0.6 eV or less, with 1.5 eV or more for holes, were 0.5 eV too low on average. About a fifth of the library was added after this comparison: most of its magnets, ordered alloys and semimetals, every crystal of over 24 atoms, and those with Pr, Nd or a noble gas. Eleven electron barriers with those metals, seven of them Cr's, were then 0.77 eV off, or 0.43 without Cr on BN, which was 2.2 eV too low. Three more were stopped unfinished.", "properties": {"electron barrier": {"bar": "missed, with an error in a change of substrate of 0.63 eV, against a bar of 0.40 and 1.31 for predicting no change", "least_change_taken_as_resolved": "0.65 eV"}, "hole barrier": {"bar": "missed, with an error in a change of substrate of 0.80 eV, against a bar of 0.40 and 1.71 for predicting no change", "least_change_taken_as_resolved": "0.8 eV"}}, "failed": {"a barrier's change between two metals on one substrate": "an error of 0.44 eV, against a bar of 0.40 and 0.38 for predicting no change", "work of separation": "an error in a change of 1.04 J/m², against a bar of 0.45 and 0.54 for predicting no change"}}, "known_limit": "Against measurements of liquid metals on crystals with a gap, this method's works of separation did worse than predicting no change. They are those of ideal, clean faces, and can be many times the measured ones, above all on diamond, SiC and nitrides. Where our DFT code holds a lanthanide's 4f shell in the core, it uses pslibrary's PAW files with an added f projector. That projector was set by agreement with VASP, so a repeat in VASP isn't wholly independent. Our DFT code often warns that a k-mesh, which is shifted off Γ, lacks the crystal's symmetry. For 107 bulk crystals with that warning, the HSE06 gaps were within 0.1 eV of VASP's. Its effect on the slabs is untested.", "warnings": ["The 4f electrons of Ho are held in the core, as for a trivalent atom, by pslibrary's PAW files with an added f projector that was set by agreement with VASP.", "Zn₂SnO₄ is a small ordered cell, which stands for a crystal whose mixed atoms are usually disordered. Its gap and band edges may differ from a random one's by a few tenths of an eV.", "Nothing tests how far the two crystals would react in time, or whether this interface could be grown. Other faces, endings or oxygen contents can give very different values."], "caution": "Some of these results are doubtful; see the notes after them.", "substrate": {"formula": "Zn2SnO4", "space_group": "Imma", "lattice_lengths_A": [5.984, 6.236, 8.66], "face": "(010)", "cells_in_the_ending": 1, "outer_planes_before_relaxing": "Sn₂O₄, Zn₄O₄ at 1.7 Å", "on_the_relaxed_bare_face": "each element's outermost atom lies at a depth of 0.0 Å for O, 0.2 Å for Sn and 1.5 Å for Zn", "hse06_gap_eV": 2.82, "r2scan_rvv10_gap_without_spin_orbit_coupling_eV": 1.53, "spin_orbit_coupling_included": true, "bare_ionisation_energy_eV": 7.07, "bare_electron_affinity_eV": 4.25}, "film": {"formula": "HoAs", "space_group": "Fm-3m", "lattice_lengths_A": [5.763, 5.763, 5.763], "face": "(100)", "cells_in_the_ending": 1, "outer_planes_before_relaxing": "HoAs, HoAs at 2.9 Å", "on_the_relaxed_bare_face": "each element's outermost atom lies at a depth of 0.0 Å for As and 0.2 Å for Ho", "note": "The lattice lengths are the unstrained crystal's, and the bare levels the strained film's.", "bare_work_function_eV": 4.07}, "fit": "6 cells of HoAs(100) on 2 of Zn₂SnO₄(010), with [001] along [100], in 103.6 Å² and 272 atoms; the film is strained by +3.8% and +0.2% in the plane and −0.3% along its normal", "values": {"electron_barrier_eV": -0.0, "hole_barrier_eV": 2.82, "work_of_separation_J_per_m2": 1.66, "shortest_distance_across_A": 2.16, "interface_dipole_eV": -0.19}, "standard_errors": {"electron_barrier_eV": 0.2, "hole_barrier_eV": 0.2, "interface_dipole_eV": 0.2}, "definitions": {"electron_barrier_eV": "The substrate's conduction edge less the Fermi level.", "hole_barrier_eV": "The Fermi level less the substrate's valence edge.", "work_of_separation_J_per_m2": "The energy to part the interface into two relaxed slabs, with the film still strained.", "shortest_distance_across_A": "The shortest distance between an atom of the substrate and one of the film.", "interface_dipole_eV": "How far joining raises the film's levels against the substrate's, from where a common vacuum level puts them.", "standard_errors": "Rough allowances for tied endings, a field in a slab, charge in r²SCAN's bands or a semimetal's gap on the k-mesh. They aren't statistical, and leave out the method's own error."}, "search": ["the learned potential PET-MAD, with D3's dispersion, relaxed 32 placings of 2 pairs of endings, and has a work of separation of 1.62 J/m² for this one", "Zn₂SnO₄ ends, before relaxing and in one cell of its face, in Sn₂O₄, Zn₄O₄ at 1.7 Å", "HoAs ends, before relaxing and in one cell of its face, in HoAs, HoAs at 2.9 Å", "Zn₂SnO₄'s indices are on its ordered cell's axes, and its (010) is the (110) face of its parent spinel", "the potential has no spin, and was given Y in place of Ho"], "other_endings": ["in the same DFT with Zn₂SnO₄ ending in Zn₄O₄, Sn₂O₄ at 1.6 Å, which ranks 0.49 J/m² behind: electron barrier 0.20 eV, hole barrier 2.62 eV, dipole −0.46 eV and work of separation 1.18 J/m², with a bare ionisation energy of 7.14 eV for Zn₂SnO₄ and Ho–O nearest across (its joined cell's furthest atom, of O, moved 0.67 Å; less sure, for charge in r²SCAN's own bands)"], "bonding": "shortest distance across 2.16 Å (Ho–O, the film's atom first); contacts within 1.17 times their covalent radii and 0.7 Å of both atoms' shortest: Ho–O 7.7 per nm² at 2.16–2.53 Å, As–Sn 3.9 per nm² at 2.63–2.71 Å", "structure": {"cell_A": [[5.984, 0.0, 0.0], [0.0, 17.319, 0.0], [0.0, 0.0, 48.0]], "symbols": "Zn Zn Zn Zn O O O O O O Sn Sn O O Zn Zn Zn Zn O O O O O O Sn Sn O O Zn Zn Zn Zn O O O O O O Sn Sn O O Zn Zn Zn Zn O O O O O O Sn Sn O O Zn Zn Zn Zn O O O O O O Sn Sn O O Zn Zn Zn Zn O O O O O O Sn Sn O O Zn Zn Zn Zn O O O O O O Sn Sn O O Zn Zn Zn Zn O O O O O O Sn Sn O O Zn Zn Zn Zn O O O O O O Sn Sn O O Zn Zn Zn Zn O O O O O O Sn Sn O O Zn Zn Zn Zn O O O O O O Sn Sn O O Zn Zn Zn Zn O O O O O O Sn Sn O O Zn Zn Zn Zn O O O O O O Sn Sn O O Zn Zn Zn Zn O O O O O O Sn Sn O O Zn Zn Zn Zn O O O O O O Sn Sn O O Zn Zn Zn Zn O O O O O O Sn Sn O O Ho As Ho As Ho As Ho As Ho As Ho As Ho As Ho As Ho As Ho As Ho As Ho As Ho As Ho As Ho As Ho As Ho As Ho As Ho As Ho As Ho As Ho As Ho As Ho As", "substrate_atoms": 224, "positions_from_the_learned_potential_A": [[1.5, 6.5, 6.99], [4.49, 6.49, 6.98], [0.0, 3.57, 7.18], [2.99, 0.75, 7.18], [1.45, 8.42, 6.75], [1.54, 4.57, 6.75], [4.53, 8.42, 6.75], [4.45, 4.57, 6.75], [2.99, 6.36, 8.3], [0.0, 6.63, 8.3], [2.99, 4.29, 8.14], [0.0, 0.03, 8.14], [2.99, 2.26, 8.32], [5.98, 2.07, 8.32], [4.49, 2.16, 9.84], [1.5, 2.16, 9.84], [2.99, 7.51, 9.87], [0.0, 5.48, 9.87], [4.38, 4.27, 9.79], [4.59, 0.06, 9.78], [1.6, 4.27, 9.78], [1.39, 0.06, 9.79], [5.98, 2.04, 11.26], [2.99, 2.29, 11.27], [0.0, 0.0, 11.34], [2.99, 4.33, 11.34], [0.0, 6.62, 11.45], [2.99, 6.37, 11.45], [1.5, 6.49, 12.9], [4.49, 6.49, 12.9], [0.0, 3.11, 12.9], [2.99, 1.22, 12.9], [1.4, 8.65, 12.9], [1.59, 4.34, 12.9], [4.59, 8.65, 12.9], [4.39, 4.34, 12.9], [2.99, 6.37, 14.36], [5.98, 6.62, 14.36], [2.99, 4.33, 14.46], [5.98, 0.0, 14.46], [2.99, 2.29, 14.57], [5.98, 2.04, 14.57], [4.49, 2.16, 16.02], [1.5, 2.16, 16.02], [2.99, 7.44, 16.02], [0.0, 5.55, 16.02], [4.39, 4.32, 16.02], [4.59, 0.01, 16.02], [1.59, 4.32, 16.02], [1.4, 0.01, 16.02], [0.0, 2.04, 17.48], [2.99, 2.29, 17.48], [0.0, 0.0, 17.58], [2.99, 4.33, 17.58], [5.98, 6.62, 17.69], [2.99, 6.37, 17.69], [1.5, 6.49, 19.14], [4.49, 6.49, 19.14], [5.98, 3.11, 19.14], [2.99, 1.22, 19.14], [1.4, 8.65, 19.14], [1.59, 4.34, 19.14], [4.59, 8.65, 19.14], [4.39, 4.34, 19.14], [2.99, 6.37, 20.59], [5.98, 6.62, 20.59], [2.99, 4.33, 20.7], [0.0, 0.0, 20.7], [2.99, 2.29, 20.8], [0.0, 2.04, 20.8], [4.49, 2.16, 22.26], [1.5, 2.16, 22.26], [2.99, 7.44, 22.26], [0.0, 5.55, 22.26], [4.39, 4.32, 22.26], [4.59, 0.01, 22.26], [1.59, 4.32, 22.26], [1.4, 0.01, 22.26], [0.0, 2.04, 23.71], [2.99, 2.29, 23.71], [0.0, 0.0, 23.82], [2.99, 4.33, 23.82], [0.0, 6.62, 23.92], [2.99, 6.37, 23.92], [1.47, 6.48, 25.3], [4.48, 6.51, 25.37], [5.98, 3.06, 25.39], [3.0, 1.23, 25.37], [1.38, 8.71, 25.41], [1.59, 4.27, 25.38], [4.59, 8.69, 25.39], [4.4, 4.31, 25.38], [2.9, 6.32, 26.72], [0.03, 6.64, 26.78], [2.98, 4.28, 26.89], [0.02, 0.04, 26.97], [3.09, 2.26, 27.17], [0.12, 2.11, 27.18], [4.62, 2.23, 28.62], [1.64, 1.96, 28.53], [2.57, 7.58, 28.1], [0.08, 5.49, 28.34], [4.36, 4.55, 28.37], [4.73, 0.23, 28.53], [1.64, 4.2, 28.57], [1.62, 17.13, 28.24], [1.49, 1.25, 30.39], [4.3, 3.13, 30.44], [1.25, 16.53, 30.15], [3.03, 4.65, 30.0], [0.27, 6.55, 30.0], [2.98, 6.72, 29.92], [1.5, 15.16, 6.99], [4.49, 15.15, 6.98], [0.0, 12.23, 7.18], [2.99, 9.41, 7.18], [1.45, 17.08, 6.75], [1.54, 13.23, 6.75], [4.53, 17.08, 6.75], [4.45, 13.23, 6.75], [2.99, 15.02, 8.3], [0.0, 15.29, 8.3], [2.99, 12.95, 8.14], [0.0, 8.69, 8.14], [2.99, 10.92, 8.32], [5.98, 10.72, 8.32], [4.49, 10.82, 9.84], [1.5, 10.82, 9.84], [2.99, 16.17, 9.87], [0.0, 14.14, 9.87], [4.38, 12.93, 9.79], [4.59, 8.72, 9.78], [1.6, 12.93, 9.78], [1.39, 8.72, 9.79], [5.98, 10.7, 11.26], [2.99, 10.95, 11.27], [0.0, 8.66, 11.34], [2.99, 12.99, 11.34], [0.0, 15.28, 11.45], [2.99, 15.03, 11.45], [1.5, 15.15, 12.9], [4.49, 15.15, 12.9], [0.0, 11.77, 12.9], [2.99, 9.88, 12.9], [1.4, 17.31, 12.9], [1.59, 13.0, 12.9], [4.59, 17.31, 12.9], [4.39, 13.0, 12.9], [2.99, 15.03, 14.36], [5.98, 15.28, 14.36], [2.99, 12.99, 14.46], [5.98, 8.66, 14.46], [2.99, 10.95, 14.57], [5.98, 10.7, 14.57], [4.49, 10.82, 16.02], [1.5, 10.82, 16.02], [2.99, 16.1, 16.02], [0.0, 14.21, 16.02], [4.39, 12.98, 16.02], [4.59, 8.67, 16.02], [1.59, 12.98, 16.02], [1.4, 8.67, 16.02], [0.0, 10.7, 17.48], [2.99, 10.95, 17.48], [0.0, 8.66, 17.58], [2.99, 12.99, 17.58], [5.98, 15.28, 17.69], [2.99, 15.03, 17.69], [1.5, 15.15, 19.14], [4.49, 15.15, 19.14], [5.98, 11.77, 19.14], [2.99, 9.88, 19.14], [1.4, 17.31, 19.14], [1.59, 13.0, 19.14], [4.59, 17.31, 19.14], [4.39, 13.0, 19.14], [2.99, 15.03, 20.59], [5.98, 15.28, 20.59], [2.99, 12.99, 20.7], [0.0, 8.66, 20.7], [2.99, 10.95, 20.8], [0.0, 10.7, 20.8], [4.49, 10.82, 22.26], [1.5, 10.82, 22.26], [2.99, 16.1, 22.26], [0.0, 14.21, 22.26], [4.39, 12.98, 22.26], [4.59, 8.67, 22.26], [1.59, 12.98, 22.26], [1.4, 8.67, 22.26], [0.0, 10.7, 23.71], [2.99, 10.95, 23.71], [0.0, 8.66, 23.82], [2.99, 12.99, 23.82], [0.0, 15.28, 23.92], [2.99, 15.03, 23.92], [1.51, 15.17, 25.37], [4.52, 15.14, 25.3], [0.01, 11.72, 25.39], [2.98, 9.89, 25.37], [1.4, 0.03, 25.39], [1.59, 12.96, 25.38], [4.61, 0.04, 25.41], [4.4, 12.93, 25.38], [3.08, 14.98, 26.72], [5.95, 15.31, 26.78], [3.0, 12.94, 26.9], [5.97, 8.7, 26.97], [2.9, 10.92, 27.17], [5.87, 10.77, 27.18], [4.35, 10.63, 28.53], [1.37, 10.88, 28.62], [3.42, 16.24, 28.09], [5.91, 14.16, 28.34], [4.35, 12.86, 28.57], [4.36, 8.47, 28.25], [1.63, 13.21, 28.37], [1.25, 8.88, 28.53], [4.52, 9.91, 30.38], [1.7, 11.78, 30.44], [4.76, 7.87, 30.15], [2.97, 13.31, 30.0], [5.73, 15.22, 29.99], [3.02, 15.38, 29.91], [4.5, 1.16, 41.11], [1.51, 1.16, 41.25], [1.52, 1.16, 38.33], [4.5, 1.16, 38.3], [4.57, 1.11, 35.43], [1.58, 1.2, 35.46], [1.7, 1.2, 32.55], [4.65, 0.97, 32.64], [4.5, 6.93, 41.11], [1.51, 6.93, 41.25], [1.52, 6.93, 38.33], [4.5, 6.93, 38.3], [4.53, 6.95, 35.44], [1.53, 6.91, 35.43], [1.48, 6.93, 31.91], [4.47, 6.86, 32.59], [1.51, 4.05, 41.11], [4.51, 4.05, 41.25], [4.51, 4.04, 38.33], [1.51, 4.05, 38.3], [1.62, 4.1, 35.42], [4.6, 4.04, 35.4], [4.76, 3.75, 32.46], [1.7, 4.09, 32.36], [4.5, 12.71, 41.11], [1.51, 12.71, 41.25], [1.52, 12.7, 38.33], [4.5, 12.71, 38.3], [4.4, 12.76, 35.41], [1.42, 12.7, 35.4], [1.26, 12.4, 32.47], [4.31, 12.75, 32.37], [1.51, 9.82, 41.11], [4.51, 9.82, 41.25], [4.51, 9.82, 38.33], [1.51, 9.82, 38.3], [1.45, 9.77, 35.43], [4.44, 9.86, 35.46], [4.32, 9.86, 32.55], [1.36, 9.62, 32.64], [1.51, 15.59, 41.11], [4.51, 15.59, 41.25], [4.51, 15.59, 38.33], [1.51, 15.59, 38.3], [1.49, 15.61, 35.44], [4.49, 15.57, 35.43], [4.53, 15.59, 31.9], [1.54, 15.52, 32.59]], "relaxed_positions_A": [[1.5, 6.5, 6.99], [4.49, 6.49, 6.98], [0.0, 3.57, 7.18], [2.99, 0.75, 7.18], [1.45, 8.42, 6.75], [1.54, 4.57, 6.75], [4.53, 8.42, 6.75], [4.45, 4.57, 6.75], [2.99, 6.36, 8.3], [0.0, 6.63, 8.3], [2.99, 4.29, 8.14], [0.0, 0.03, 8.14], [2.99, 2.26, 8.32], [5.98, 2.07, 8.32], [4.49, 2.16, 9.84], [1.5, 2.16, 9.84], [2.99, 7.51, 9.87], [0.0, 5.48, 9.87], [4.38, 4.27, 9.79], [4.59, 0.06, 9.78], [1.6, 4.27, 9.78], [1.39, 0.06, 9.79], [5.98, 2.04, 11.26], [2.99, 2.29, 11.27], [0.0, 0.0, 11.34], [2.99, 4.33, 11.34], [0.0, 6.62, 11.45], [2.99, 6.37, 11.45], [1.5, 6.49, 12.9], [4.49, 6.49, 12.9], [0.0, 3.11, 12.9], [2.99, 1.22, 12.9], [1.4, 8.65, 12.9], [1.59, 4.34, 12.9], [4.59, 8.65, 12.9], [4.39, 4.34, 12.9], [2.99, 6.37, 14.36], [5.98, 6.62, 14.36], [2.99, 4.33, 14.46], [5.98, 0.0, 14.46], [2.99, 2.29, 14.57], [5.98, 2.04, 14.57], [4.49, 2.16, 16.02], [1.5, 2.16, 16.02], [2.99, 7.44, 16.02], [0.0, 5.55, 16.02], [4.39, 4.32, 16.02], [4.59, 0.01, 16.02], [1.59, 4.32, 16.02], [1.4, 0.01, 16.02], [0.0, 2.04, 17.48], [2.99, 2.29, 17.48], [0.0, 0.0, 17.58], [2.99, 4.33, 17.58], [5.98, 6.62, 17.69], [2.99, 6.37, 17.69], [1.5, 6.49, 19.14], [4.49, 6.49, 19.14], [5.98, 3.11, 19.14], [2.99, 1.22, 19.14], [1.4, 8.65, 19.14], [1.59, 4.34, 19.14], [4.59, 8.65, 19.14], [4.39, 4.34, 19.14], [2.99, 6.37, 20.59], [5.98, 6.62, 20.59], [2.99, 4.33, 20.7], [0.0, 0.0, 20.7], [2.99, 2.29, 20.8], [0.0, 2.04, 20.8], [4.49, 2.16, 22.26], [1.5, 2.16, 22.26], [2.99, 7.44, 22.26], [0.0, 5.55, 22.26], [4.39, 4.32, 22.26], [4.59, 0.01, 22.26], [1.59, 4.32, 22.26], [1.4, 0.01, 22.26], [0.0, 2.04, 23.71], [2.99, 2.29, 23.71], [0.0, 0.0, 23.82], [2.99, 4.33, 23.82], [0.0, 6.62, 23.92], [2.99, 6.37, 23.92], [1.46, 6.48, 25.31], [4.48, 6.51, 25.39], [5.98, 3.07, 25.4], [3.0, 1.23, 25.39], [1.38, 8.71, 25.39], [1.59, 4.27, 25.37], [4.59, 8.69, 25.38], [4.39, 4.3, 25.37], [2.9, 6.32, 26.71], [0.04, 6.65, 26.78], [2.98, 4.28, 26.9], [0.02, 0.04, 26.97], [3.09, 2.26, 27.16], [0.13, 2.11, 27.18], [4.63, 2.23, 28.65], [1.65, 1.94, 28.54], [2.58, 7.56, 28.13], [0.08, 5.5, 28.36], [4.35, 4.56, 28.36], [4.71, 0.24, 28.5], [1.64, 4.2, 28.55], [1.61, 17.1, 28.24], [1.51, 1.23, 30.37], [4.3, 3.15, 30.42], [1.24, 16.51, 30.16], [2.99, 4.64, 30.01], [0.3, 6.58, 29.99], [2.98, 6.7, 29.92], [1.5, 15.16, 6.99], [4.49, 15.15, 6.98], [0.0, 12.23, 7.18], [2.99, 9.41, 7.18], [1.45, 17.08, 6.75], [1.54, 13.23, 6.75], [4.53, 17.08, 6.75], [4.45, 13.23, 6.75], [2.99, 15.02, 8.3], [0.0, 15.29, 8.3], [2.99, 12.95, 8.14], [0.0, 8.69, 8.14], [2.99, 10.92, 8.32], [5.98, 10.72, 8.32], [4.49, 10.82, 9.84], [1.5, 10.82, 9.84], [2.99, 16.17, 9.87], [0.0, 14.14, 9.87], [4.38, 12.93, 9.79], [4.59, 8.72, 9.78], [1.6, 12.93, 9.78], [1.39, 8.72, 9.79], [5.98, 10.7, 11.26], [2.99, 10.95, 11.27], [0.0, 8.66, 11.34], [2.99, 12.99, 11.34], [0.0, 15.28, 11.45], [2.99, 15.03, 11.45], [1.5, 15.15, 12.9], [4.49, 15.15, 12.9], [0.0, 11.77, 12.9], [2.99, 9.88, 12.9], [1.4, 17.31, 12.9], [1.59, 13.0, 12.9], [4.59, 17.31, 12.9], [4.39, 13.0, 12.9], [2.99, 15.03, 14.36], [5.98, 15.28, 14.36], [2.99, 12.99, 14.46], [5.98, 8.66, 14.46], [2.99, 10.95, 14.57], [5.98, 10.7, 14.57], [4.49, 10.82, 16.02], [1.5, 10.82, 16.02], [2.99, 16.1, 16.02], [0.0, 14.21, 16.02], [4.39, 12.98, 16.02], [4.59, 8.67, 16.02], [1.59, 12.98, 16.02], [1.4, 8.67, 16.02], [0.0, 10.7, 17.48], [2.99, 10.95, 17.48], [0.0, 8.66, 17.58], [2.99, 12.99, 17.58], [5.98, 15.28, 17.69], [2.99, 15.03, 17.69], [1.5, 15.15, 19.14], [4.49, 15.15, 19.14], [5.98, 11.77, 19.14], [2.99, 9.88, 19.14], [1.4, 17.31, 19.14], [1.59, 13.0, 19.14], [4.59, 17.31, 19.14], [4.39, 13.0, 19.14], [2.99, 15.03, 20.59], [5.98, 15.28, 20.59], [2.99, 12.99, 20.7], [0.0, 8.66, 20.7], [2.99, 10.95, 20.8], [0.0, 10.7, 20.8], [4.49, 10.82, 22.26], [1.5, 10.82, 22.26], [2.99, 16.1, 22.26], [0.0, 14.21, 22.26], [4.39, 12.98, 22.26], [4.59, 8.67, 22.26], [1.59, 12.98, 22.26], [1.4, 8.67, 22.26], [0.0, 10.7, 23.71], [2.99, 10.95, 23.71], [0.0, 8.66, 23.82], [2.99, 12.99, 23.82], [0.0, 15.28, 23.92], [2.99, 15.03, 23.92], [1.51, 15.17, 25.39], [4.53, 15.14, 25.31], [0.01, 11.73, 25.4], [2.98, 9.89, 25.39], [1.39, 0.03, 25.37], [1.6, 12.96, 25.37], [4.61, 0.05, 25.39], [4.4, 12.93, 25.37], [3.09, 14.98, 26.71], [5.95, 15.31, 26.78], [3.0, 12.94, 26.9], [5.97, 8.7, 26.97], [2.9, 10.92, 27.16], [5.86, 10.77, 27.18], [4.34, 10.61, 28.54], [1.36, 10.89, 28.65], [3.41, 16.22, 28.12], [5.91, 14.16, 28.37], [4.36, 12.86, 28.54], [4.38, 8.44, 28.24], [1.64, 13.22, 28.36], [1.28, 8.89, 28.5], [4.5, 9.89, 30.37], [1.7, 11.8, 30.42], [4.76, 7.85, 30.16], [3.0, 13.3, 30.01], [5.69, 15.24, 29.99], [3.02, 15.36, 29.92], [4.5, 1.19, 41.03], [1.51, 1.19, 41.17], [1.51, 1.19, 38.24], [4.5, 1.19, 38.22], [4.56, 1.13, 35.37], [1.57, 1.21, 35.4], [1.71, 1.19, 32.52], [4.66, 0.97, 32.57], [4.5, 6.96, 41.03], [1.51, 6.96, 41.17], [1.51, 6.96, 38.24], [4.5, 6.96, 38.22], [4.52, 6.96, 35.41], [1.52, 6.92, 35.34], [1.48, 6.92, 31.94], [4.47, 6.86, 32.58], [1.5, 4.07, 41.03], [4.5, 4.07, 41.17], [4.5, 4.07, 38.24], [1.51, 4.07, 38.22], [1.61, 4.12, 35.38], [4.59, 4.06, 35.33], [4.77, 3.74, 32.44], [1.71, 4.09, 32.33], [4.5, 12.73, 41.03], [1.51, 12.73, 41.17], [1.51, 12.73, 38.24], [4.5, 12.73, 38.22], [4.4, 12.78, 35.38], [1.42, 12.72, 35.34], [1.23, 12.4, 32.45], [4.29, 12.74, 32.33], [1.5, 9.85, 41.03], [4.5, 9.85, 41.17], [4.5, 9.84, 38.24], [1.51, 9.85, 38.22], [1.44, 9.79, 35.37], [4.44, 9.87, 35.4], [4.3, 9.85, 32.52], [1.35, 9.63, 32.57], [1.5, 15.62, 41.03], [4.5, 15.62, 41.17], [4.5, 15.62, 38.24], [1.51, 15.62, 38.22], [1.48, 15.62, 35.41], [4.48, 15.58, 35.34], [4.53, 15.58, 31.94], [1.53, 15.52, 32.58]], "largest_force_eV_per_A": 0.013}, "notes_on_the_results": {"warnings": ["The Fermi level has reached r²SCAN's own conduction band, whose carriers hold it back, so the barriers are less sure. The edges are read just behind the relaxed atoms.", "A negative barrier's size isn't reliable, since the edges were corrected after the charge had settled, and the k-mesh misses the band's extremum. It means that there is little or no barrier, and that the other is about the gap.", "HoAs has few states at its Fermi level, which its faces, strain or doping can therefore move, and it's calculated without spin–orbit coupling. On this k-mesh its slab shows a gap of 0.23 eV, within which that level is unsure, and the standard errors allow half of it.", "The joined cell has rearranged, moving an atom of O in Zn₂SnO₄ by 1.8 Å, and another search could end elsewhere."]}, "run_times": ["structure search with the learned potential PET-MAD and D3 (272 atoms): 1,135 s on 16 vCPUs (AMD EPYC).", "r²SCAN+rVV10 potentials and edges of a bulk crystal in our DFT code (14 atoms): 10 s on 16 vCPUs (AMD EPYC).", "HSE06 band edges of a bulk crystal in our DFT code (14 atoms): 15 s on 16 vCPUs (AMD EPYC).", "r²SCAN+rVV10 relaxation of a slab in our DFT code, 2 runs (272 atoms): 928 to 1,303 s each on 60 vCPUs (AMD EPYC, Intel Xeon).", "r²SCAN+rVV10 single point of a slab in our DFT code, 4 runs (224 to 272 atoms): 215 to 813 s each on 60 vCPUs (AMD EPYC, Intel Xeon).", "r²SCAN+rVV10 relaxation of a slab in our DFT code, 3 runs (48 to 224 atoms): 75 to 482 s each on 16 vCPUs (AMD EPYC).", "r²SCAN+rVV10 single point of a slab in our DFT code (48 atoms): 75 s on 16 vCPUs (AMD EPYC)."]}